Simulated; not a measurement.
{"formula": "Fr4NaHg3F12", "space_group": "Im-3m", "property": "relaxed structure and formation energy", "method": {"name": "r²SCAN", "program": "dft", "known_error": "On oxides and halides in our tests, it missed measured formation enthalpies by 0.07 eV per atom and volumes by 1% on average."}, "notes": ["A learned potential took the relaxation's first steps, and DFT finished it. No distortion of lower symmetry was looked for, except any that an order of spins or orbitals brings, so the crystal may be unstable against one.", "The values with spin–orbit coupling rest on a further run, with no atom moved and the spins started along c. All the others leave it out.", "The hull is built from a list of measured and predicted phases of these elements, in the same method. Most of those were relaxed by a learned potential and then loosely by DFT, which in a few left the potential's cell as it was.", "The states at the Fermi level are averaged over about 0.1 eV.", "A label such as F1 counts that element's sites, in the structure's order.", "Our list of phases has no other structure of this formula, so none was compared.", "Nearly all the compounds of Fr from which the hull is built are copies of like elements' compounds, so a missing competing phase is likelier than usual.", "Francium has no stable isotope, so this crystal is radioactive.", "Without a U, r²SCAN can turn an insulating oxide or halide with moments into a metal.", "r²SCAN can give a metal moments that are too large, or that the real one lacks, and can choose the wrong order."], "caution": "Some of these results are doubtful; see the notes after them.", "values": {"formation_energy_eV_per_atom": -2.26, "energy_above_hull_meV_per_atom": 0, "band_gap_eV": 0.0, "states_at_fermi_level_per_eV_per_atom": 0.28, "unenhanced_sommerfeld_coefficient_mJ_per_K2_per_mol_of_atoms": 0.66, "density_g_per_cm3": 7.5, "volume_Å3_per_atom": 19.31, "magnetic_order": "ferromagnetic", "kind_of_order_is_decided_in_this_method": false, "net_moment_μB_per_formula_unit": 1.0, "formation_energy_with_spin_orbit_eV_per_atom": -2.258, "band_gap_with_spin_orbit_eV": 0.0, "states_at_fermi_level_with_spin_orbit_per_eV_per_atom": 0.29, "dimensions_of_bonding": 3, "is_polar": false, "nearest_neighbours_Å": {"Hg–F": 2.19, "Na–F": 2.4, "Fr–F": 3.24}, "neighbours": {"Fr": "12 F (6 at 3.24 and 6 at 3.25 Å) [FrF₁₂ cuboctahedron]", "Na": "6 F at 2.40 Å [NaF₆ octahedron]", "Hg": "6 F (2 at 2.19 and 4 at 2.29 Å) [HgF₆ octahedron]", "F1": "2 Hg at 2.29 Å (180° apart) and 4 Fr at 3.24 Å", "F2": "1 Hg at 2.19 Å, 1 Na at 2.40 Å and 4 Fr at 3.25 Å"}, "shortest_distances_of_other_pairs_Å": {"Fr–Na": 3.97, "Fr–Hg": 3.97}, "lowest_mixture_of_other_formulas": [{"formula": "Fr3NaHg2F9", "space_group": "P-3m1", "share_of_atoms": 0.75, "formation_energy_eV_per_atom": -2.28, "structure_is_by_analogy": true}, {"formula": "FrHgF3", "space_group": "Pm-3m", "share_of_atoms": 0.25, "formation_energy_eV_per_atom": -2.17, "structure_is_by_analogy": true}], "energy_above_that_mixture_meV_per_atom": -8}, "structure": {"cell": {"a": 9.174}, "sites": [["Fr", "8c", 0.25, 0.25, 0.25], ["Na", "2a", 0, 0, 0], ["Hg", "6b", 0, 0.5, 0.5], ["F", "12d", 0.25, 0, 0.5], ["F", "12e", 0.2617, 0, 0]], "relaxed_in": "r²SCAN", "before_relaxation": {"source": "a guess, made by putting other elements into another crystal's structure, with its cell estimated from like compounds, by learned potentials and a fit to DFT's volumes", "space_group": "Im-3m", "cell": {"a": 9.213}, "sites": [["Fr", "8c", 0.25, 0.25, 0.25], ["Na", "2a", 0, 0, 0], ["Hg", "6b", 0, 0.5, 0.5], ["F", "12d", 0.25, 0, 0.5], ["F", "12e", 0.2583, 0, 0]]}}, "notes_on_the_results": {"notes": ["A rougher run with slight opposed spins ended close enough in energy to parallel spins that those may not be the lowest, so the kind of order isn't decided.", "Through its 6 F, Na shares corners with 6 Hg. Through its 6 F, Hg shares corners with 2 Na and 4 Hg (Hg–F–Hg 180°). That count leaves out Fr.", "The formation energy is relative to bcc Fr (a calculated form, as the solid has never been made), bcc Na, solid Hg and F₂ molecules.", "The relaxed crystal is itself among the listed phases, one built by analogy with a form of Cs₄NaHg₃F₁₂.", "Its Fermi level lies about 0.2 eV below a gap of about 2.5 eV, with 1 hole between them for every 20 atoms. A functional without exact exchange, or a high symmetry, can spread out a carrier that the real crystal traps."]}, "run_times": {"relaxation_and_ground_state": ["The learned potential PET-MAD, first guess at the structure, which DFT may not use (20 atoms): 10 s on 4 vCPUs (AMD EPYC).", "r²SCAN single point, 6 runs (20 atoms): from 20 s (4×4×4 k-mesh, light settings) to 87 s (4×4×4 k-mesh, spin-polarised, light settings) on 4 vCPUs (Intel Xeon), summing to 4.8 min.", "r²SCAN single point, 3 runs (spin-polarised): from 31 s (20 atoms, 7×7×7 k-mesh) to 67 s (40 atoms, 32 k-points, light settings) on 16 vCPUs (Intel Xeon), summing to 2.3 min.", "r²SCAN relaxation (20 atoms, 5×5×5 k-mesh, spin-polarised, 6 steps): 1.9 min on 16 vCPUs (Intel Xeon).", "r²SCAN single point with band energies, 2 runs (20 atoms, 7×7×7 k-mesh, spin-polarised): 28 s (bands at 4 k-points) and 89 s (bands at 39 k-points) on 16 vCPUs (Intel Xeon).", "r²SCAN single point with density of states (20 atoms, 4×4×4 k-mesh, 8×8×8 k-mesh for the density of states, spin-polarised): 29 s on 16 vCPUs (Intel Xeon).", "r²SCAN+SOC single point with density of states (20 atoms, 4×4×4 k-mesh, 8×8×8 k-mesh for the density of states): 6.0 min on 16 vCPUs (Intel Xeon).", "Together these used 3.7 vCPU-hours."]}}